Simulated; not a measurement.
{"formula": "Sr2RhZrO6", "space_group": "C2/m", "property": "dielectric response", "method": {"name": "PBEsol+U (U = 3.5 eV on Rh) perturbation theory, at 0 K", "program": "dft", "known_error": "In our tests of PBEsol on magnetic insulators, nearly all with a U, the electronic permittivity was typically 17% above the measured one (17 crystals, whose mean errors ran from 5 to 40%), and the static one typically 15% off, mostly too high, and at worst by about 43% (19, many measured at room temperature), but no tested crystal had a moment on a 4d or 5d metal."}, "notes": ["HSE06, or a U, can also open a gap in a crystal that is really a metal, and an insulator's response then doesn't apply to it.", "The remaining notes are on the crystal's structure and ground state.", "Without a U, r²SCAN can turn an insulating oxide or halide with moments into a metal.", "r²SCAN can give a metal moments that are too large, or that the real one lacks, and can choose the wrong order."], "caution": "Some of these results are doubtful; see the notes after them.", "structure": {"cell": {"a": 9.81, "b": 5.664, "c": 5.714, "beta": 125.44}, "sites": [["Sr", "4i", 0.2512, 0, 0.7551], ["Rh", "2a", 0, 0, 0], ["Zr", "2d", 0, 0.5, 0.5], ["O", "4i", 0.2443, 0, 0.3002], ["O", "8j", 0.0294, 0.2451, 0.7848]], "relaxed_in": "r²SCAN", "starting_structure": "a guess, made by putting other elements into another crystal's structure, and relaxing or resizing it with learned potentials"}, "values": {"static_permittivity": null, "electronic_permittivity": null, "ionic_permittivity": null, "refractive_index": null, "principal_refractive_indices": null, "birefringence": null, "reflectance_below_the_gap": null, "electronic_polarisability_Å3_per_formula_unit": null, "static_permittivity_tensor": null, "electronic_permittivity_tensor": null, "born_charges_e": null, "infrared_active_frequencies_cm-1": null, "permittivity_that_each_adds": null, "other_optical_frequencies_cm-1": null, "highest_polar_longitudinal_frequency_cm-1": null}, "ground_state": {"method": "r²SCAN", "program": "dft", "energy_above_hull_meV_per_atom": 0, "magnetic_order": "ferromagnetic"}, "notes_on_the_results": {"notes": ["No permittivity is given. Perturbation theory here doesn't take r²SCAN with spin, so the crystal was relaxed again in PBEsol+U, with a U of 3.5 eV on Rh. These results are for that crystal, and the structure that is given is the one from which it began. The new cell is 1.6% smaller, with the space group P-1. Any axes, sites and symmetries in these results are that group's. In PBEsol+U the crystal has no gap, so it screens a steady field completely.", "The crystal has no gap in r²SCAN, and a separate run found one of 0.52 eV in HSE06.", "The remaining notes are on the crystal's structure and ground state.", "The crystal's relaxation began in space group P-1 with 10 atoms in the primitive cell, and ended within 0.03 Å of the higher symmetry of space group C2/m.", "The ground state leaves out spin–orbit coupling, which is strong on Rh, and can change or remove the moments, and with them the order and any gap."]}, "run_times": {"this_property": ["PBEsol+U single point, 9 runs (10 atoms, spin-polarised): from 9 s (48 k-points, light settings) to 56 s (4×4×4 k-mesh) on 4 vCPUs (AMD EPYC), summing to 3.4 min.", "PBEsol+U single point, 2 runs (10 atoms, spin-polarised): 20 s (4×4×4 k-mesh) and 38 s (9×9×9 k-mesh) on 16 vCPUs (AMD EPYC).", "PBEsol+U search for the lowest filling of the orbitals, 2 runs (10 atoms, 3×3×3 k-mesh, spin-polarised, light settings): 11 to 35 s each on 4 vCPUs (AMD EPYC).", "PBEsol+U relaxation (10 atoms, 7×7×7 k-mesh, spin-polarised, 26 steps): 5.3 min on 16 vCPUs (AMD EPYC).", "PBEsol+U single point with band energies, 3 runs (10 atoms, 9×9×9 k-mesh, spin-polarised): from 23 s to 49 s (both of those: bands at 14 k-points) on 16 vCPUs (AMD EPYC), summing to 1.9 min.", "Together these used 2.5 vCPU-hours."]}}